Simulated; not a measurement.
{"film": "amorphous InGaZnO₄", "defect": "one F in place of an O", "series": "F atoms in place of O in amorphous InGaZnO₄, from site to site", "method": "Plane-wave PAW DFT in our DFT code, at the one k-point (¼, ¼, ¼) and at the film's own fixed lattice. r²SCAN found the structures, with the middle of a smooth cutoff at 330 eV in the searches and then at 540 eV. HSE06, DD-PBE0 and HISS are single points at those structures, at 510 eV. DD-PBE0 has 1/ε∞ = 0.276 of exact exchange, by the film's calculated ε∞, and HISS is a double range-separated hybrid. An even number of electrons was relaxed without spin, and then tested for a lower magnetic state in r²SCAN, but not in the hybrids. \"HSE06, relaxed\" is no single point, but has each structure converged again in HSE06. At each charge DFT relaxed starting structures about the site. Where a first round of those gave a form of the wanted sort, with an even number of electrons, a learned potential proposed more. The lowest form of that sort was taken, which needn't be the lowest in the cell. Where hops were searched, it then settled, step by step, into any lower minimum that it reaches with its charge kept, either over less than 0.2 eV or, if that minimum is no hop away, by a way no higher than its lowest hop. The film wasn't annealed about it. At +1 it's the ion F⁻ at the chosen O's site, or within 2.5 Å of it. At −1, r²SCAN searched for a form that traps two further electrons on metals, of which one lies within 4.2 Å of that site or of the ion. Where there is none, or the level (+1/−1) lies over the conduction edge, it's a shallow donor as far as this search shows, and any such trap is at most metastable. Its starts had the ion at or beside its site, so that form and level are for an ion that has had no time to diffuse away. Parting into a neutral vacancy and a distant ion is often lower, and is estimated apart, where both were calculated. That adds the vacancy's formation energy to that of the added ion that is its cell's lowest in r²SCAN, with no interaction or barrier. Charge 0 wasn't searched, since all three traps of one electron that we tested gave it to the band in a larger cell. A hop moves the defect by over 1.5 Å, or changes which anions are bonded to each other. It keeps its charge all the way, and in r²SCAN has a barrier back of at least 0.15 eV. Ways on which the charge leaves for a band weren't aimed at, and don't count. A move of under 2.5 Å counts only if the ion both loses a metal and gains one. Changing places with an O was hardly searched. A hop may only cross the void that it's in, and leaving that can take several times as much, so the lowest doesn't show how mobile it is. Its hops were aimed at places between the film's atoms. Most leave its own site vacant, though an O may move in. Those by way of a second vacancy, which may be far lower, weren't searched. A hop's barrier is r²SCAN's highest saddle over the start, with no zero-point energy or correction for images. Where it has several, those within 0.1 eV of that one were tested too, and some lower ones, as where its prefactor is large. Its rate adds the waiting time over any of them that lengthens the wait by a quarter or more in some method. An untested one may still be the slowest. A rate is along that one way, and counts no time in any minimum but the start. A hop's end may fall further. A single hop may be undone, so these aren't the activation energies of diffusion. Climbing-image nudged elastic bands (NEBs) ran towards the likeliest neighbouring minima. A saddle was sought at each hump, and any that converged was relaxed down both sides, until saddles, or NEBs with no hump, joined the two ends, or a few rounds had run. The lowest hops found are given, with each sort of end in turn. Rates are from harmonic transition-state theory with quantum modes and no thermal expansion, times Skodje and Truhlar's tunnelling factor for a parabolic barrier. A prefactor is one saddle's rate divided by exp(−barrier/kT), so it includes the zero-point energy, which the barrier leaves out. Every method's rate has r²SCAN's prefactor, in which any other mode within 15 cm⁻¹ of zero counts as 15. The modes are the whole cell's, at the lower cutoff. Structures and charges are r²SCAN's. A way that was still unjoined after a few rounds of NEBs was dropped, unless those put it under every joined hop, in which case more were run. In, Ga and Zn count as bonded to O, F or N within 2.65, 2.35 and 2.5 Å, and to Cl within 0.35 more. Two anions are bonded within 2.1 Å, or 2.3 with Cl. A metal's count of O leaves out an added O₂. Its bond to O is broken or made if it passes that length by 0.15 Å on both sides.", "film's_making": "The film is modelled by 8 cubic, periodic and stoichiometric cells of 168 atoms, with no surface and no hydrogen of their own. A learned potential cooled each from a melt, at 10 K/ps from 1,900 to 700 K, at no pressure. r²SCAN relaxed the cells to zero pressure, though a cube keeps a shear stress of about 1 GPa, and aged them: it put a vacancy (neutral, and +2) or a proton at each O, or a hydride beside each metal atom, relaxed, undid that and relaxed again, and kept any form that was over 0.04 eV lower with no O–O or metal–metal bond. A wider search can still find lower ones. A sputtered or ALD film isn't made so, and its structure may differ.", "known_errors": "At 14 sites of seven such defects in two compositions, r²SCAN's search was repeated with about twice the starts and paths. Two, of F and Cl in an O's place, found lower starts and hadn't ended. Of the others' 14 lowest barriers, eight stayed within 0.05 eV, and six fell, by 3 to 23%, so a lower hop is often missed. Converged again in cells four times as large, in r²SCAN at the lower cutoff, 13 barriers moved by 0.06 eV (root mean square; 4% of their mean), and one of them by about 20%. Another, which moves 26 atoms, didn't converge there. At the same structures, 94 r²SCAN barriers, none of them O₂'s, differed in VASP by 0.05 eV (root mean square; 4% of their mean), and the oxide ion's by 9%. Against the RPA at the same structures, 131 barriers of F, Cl, N₂ and the oxide ion differed by 8% in r²SCAN, 4% in HSE06, 5% in DD-PBE0 and 14% in HISS (root mean squares, over their mean of 1.3 eV). These defects' prefactors weren't tested, and nor was the harmonic approximation.", "lab_check": "We know of no measured barrier or rate that is surely this defect's, so these values are unchecked.", "cell": {"atoms": "In24 Ga24 Zn24 O96", "side_Å": 12.85, "film's_density_g/cm³": 5.84}, "site": "cell 7, site 114 (InGa2Zn), an O that was chosen at random, apart from its cell's others", "charges": [{"charge": "+1", "start": {"it_is": "a fluoride ion", "its_anions": [{"atom": "F", "its_metals_(and_how_many_O_each_has)": "Zn at 2.12 Å (4 O), Ga at 2.21 Å (4 O), In at 2.22 Å (4 O)", "Bader_charge_e": -0.79}]}, "search": "36 relaxations at neighbouring places, 29 NEBs and 29 saddles, some of which may be the same", "hops": [{"hop": "F moves to another place", "its_move_Å": 3.53, "its_metals": {"kept": "In", "lost": "GaZn", "gained": "Ga"}, "from_its_site_at_the_start_and_the_end_Å": [0.2, 3.7], "an_O_ends_within_1_Å_of_where_it_was": false, "saddles_on_the_way": 5, "film's_change": {"furthest_move": "F by 3.53 Å", "move_over_0.5_Å": "1 F, 11 O, 3 Zn and 1 In", "bonds_broken": "3 In–O, 2 Ga–O and 4 Zn–O", "bonds_made": "3 In–O, 1 Ga–O and 4 Zn–O"}, "saddle": {"its_unstable_mode_moves_most": "F", "its_anions": [{"atom": "F", "its_metals_(and_how_many_O_each_has)": "In at 2.05 Å (4 O), Ga at 2.22 Å (4 O)", "Bader_charge_e": -0.81}], "atoms_within_3.5_Å_of_the_moving_F_xyz": "F 0.00 0.00 0.00; In -1.71 0.70 0.88; Ga 1.06 -0.30 -1.93; O 2.14 0.80 -0.72; O 0.55 -2.03 -1.45; Zn -1.04 -2.38 -0.34; Ga 2.43 -0.20 1.04; O -2.28 -1.28 0.48; O -0.25 2.25 1.49; O 1.59 -1.63 1.87; In 1.33 2.63 0.09; O -0.16 0.64 -2.87; O 2.36 1.41 1.91; Zn 0.71 1.47 3.02", "imaginary_wavenumber_cm⁻¹": 90}, "end": {"it_is": "a fluoride ion", "its_anions": [{"atom": "F", "its_metals_(and_how_many_O_each_has)": "Ga at 1.99 Å (4 O), In at 2.12 Å (4 O)", "Bader_charge_e": -0.8}]}, "end_over_the_start_eV": {"r²SCAN": 1.01, "HSE06": 0.85, "DD-PBE0": 0.8, "HISS": 0.52, "HSE06, relaxed": 0.86}, "barrier_eV": {"r²SCAN": 1.44, "HSE06": 1.29, "DD-PBE0": 1.24, "HISS": 0.95, "HSE06, relaxed": 1.31}, "barrier's_range_across_methods": {"eV": 0.49, "percent_of_their_mean": 39}, "zero-point_change_eV": 0.11, "rates": {"100 °C": {"prefactor_THz": 0.2, "log10_of_the_rate_per_second": {"r²SCAN": -8.1, "HSE06": -6.2, "DD-PBE0": -5.4, "HISS": -1.6, "HSE06, relaxed": -6.4}, "range_in_decades": 6.6}, "250 °C": {"prefactor_THz": 0.36, "log10_of_the_rate_per_second": {"r²SCAN": -2.3, "HSE06": -0.9, "DD-PBE0": -0.4, "HISS": 2.4, "HSE06, relaxed": -1.0}, "range_in_decades": 4.7}, "400 °C": {"prefactor_THz": 0.46, "log10_of_the_rate_per_second": {"r²SCAN": 0.9, "HSE06": 2.0, "DD-PBE0": 2.4, "HISS": 4.5, "HSE06, relaxed": 1.9}, "range_in_decades": 3.6}}, "notes": ["Much of the cell rearranges on the way, so its barrier and prefactor may depend strongly on the cell's size."]}], "barriers_of_the_other_hops_that_were_found,_in_r²SCAN_at_the_lower_cutoff_eV": [2.15, 2.29, 2.47, 2.52, 2.9, 3.13], "notes": ["While its hops were searched, it settled 0.12 eV under the first search's lowest form, in r²SCAN, and they start from there."]}], "note_on_the_runs": "A run of rough relaxations has up to four, with the time of all and the steps of the longest.", "run_times": ["rough r²SCAN relaxations of a search, in our DFT code, 10 runs (168 atoms): 390 to 3,419 s each on 4 vCPUs (AMD EPYC, Intel Xeon).", "rough r²SCAN bands, with their saddles and descents, in our DFT code, 29 runs (168 atoms): 282 to 8,082 s each on 4 vCPUs (AMD EPYC, AMD EPYC 9755, Intel Xeon).", "r²SCAN saddle search and single point, in our DFT code (168 atoms): 317 s on 8 vCPUs (AMD EPYC 9755).", "single points in HSE06, DD-PBE0, HISS, with the search for lower states, in our DFT code, 2 runs (168 atoms): 39 to 51 s each on one H100.", "HSE06 saddle search and single point, in our DFT code (168 atoms): 25 s on one H100.", "r²SCAN relaxation and single point, in our DFT code (168 atoms): 214 s on 8 vCPUs (AMD EPYC 9755).", "HSE06 relaxation and single point, in our DFT code (168 atoms): 22 s on one H100.", "the whole cell's rough r²SCAN force constants, by finite differences, in our DFT code, 3 runs (168 atoms): 202 to 220 s each on one H100.", "single points in r²SCAN, HSE06, DD-PBE0, HISS, with the search for lower states, in our DFT code, 2 runs (168 atoms): 47 to 67 s each on one H100."]}